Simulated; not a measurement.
{"material": "I4/mmm Sr₂TiO₄(001) on Pa-3 PtP₂(100)", "family": "junctions of semiconductors and insulators", "design": {"substrate": "PtP2", "film": "Sr2TiO4", "fit": 1}, "method": "One abrupt interface between two stoichiometric slabs in vacuum, at 0 K, with the film strained to the substrate. Indices are on the axes of each space group's standard setting. Each crystal was relaxed beforehand in r²SCAN+rVV10 in VASP. The learned potential PET-MAD ranked its faces and endings, and with D3 chose the arrangement, and but for magnetic metals and some other magnets set the film's thinning and inner displacements and each slab's far face, which DFT holds as they are. r²SCAN+rVV10 in our DFT code (PAW, 480 eV, dipole correction) relaxed up to 6 Å on each side of the interface, and the same atoms of each slab alone, for up to three pairs of endings. The values are those of the pair with the highest work of separation less the cost of its two cuts, which is the potential's less what the bare slabs gain in DFT. Band edges are those of the unstrained bulk crystals in HSE06, plus any spin–orbit shift from r²SCAN in VASP, lined up by the atoms' potentials in each slab's middle, and followed to the interface along any field there.", "check_against_measurements": {"summary": "The valence offsets were compared with published measurements on 103 pairs, whatever face was measured, and the conduction offsets on 40, many of them derived from measured gaps. They were 0.91 and 0.93 eV off (root mean square). Half of the valence offsets were within 0.38 eV, but 19 missed by over 1 eV, and the worst by 3.9 eV. Sorted afterwards, those with a face that is said to be made neutral by a partly filled plane, or with a warning of a field, did no better than predicting no change, and those with a gap of over 6 eV were about 1.2 eV off. The work and the dipole are unchecked. About a fifth of the library was added after this comparison: most of its magnets, ordered alloys and semimetals, every crystal of over 24 atoms, and those with Pr, Nd or a noble gas.", "properties": {"valence offset": {"bar": "missed, with a mean error in a change of 0.92 eV, against a bar of 0.35 and 1.76 for predicting no change", "least_change_taken_as_resolved": "0.95 eV"}, "conduction offset": {"bar": "missed, with a mean error in a change of 0.70 eV, against a bar of 0.35 and 1.42 for predicting no change", "least_change_taken_as_resolved": "0.95 eV"}}}, "known_limit": "Our DFT code often warns that a k-mesh, which is shifted off Γ, lacks the crystal's symmetry. For 107 bulk crystals with that warning, the HSE06 gaps were within 0.1 eV of VASP's. Its effect on the slabs is untested.", "warnings": ["Nothing tests how far the two crystals would react in time, or whether this interface could be grown. Other faces, endings or oxygen contents can give very different values."], "caution": "Some of these results are doubtful; see the notes after them.", "substrate": {"formula": "PtP2", "space_group": "Pa-3", "lattice_lengths_A": [5.713, 5.713, 5.713], "face": "(100)", "cells_in_the_ending": 1, "outer_planes_before_relaxing": "P₂, Pt₂ at 0.6 Å, P₂ at 1.3 Å, P₂ at 2.9 Å", "on_the_relaxed_bare_face": "each element's outermost atom lies at a depth of 0.0 Å for P and 0.7 Å for Pt", "hse06_gap_eV": 1.76, "r2scan_rvv10_gap_without_spin_orbit_coupling_eV": 1.41, "spin_orbit_coupling_included": true, "bare_ionisation_energy_eV": 6.15, "bare_electron_affinity_eV": 4.39}, "film": {"formula": "Sr2TiO4", "space_group": "I4/mmm", "lattice_lengths_A": [3.881, 3.881, 12.579], "face": "(001)", "cells_in_the_ending": 1, "outer_planes_before_relaxing": "SrO, TiO₂ at 2.0 Å", "on_the_relaxed_bare_face": "each element's outermost atom lies at a depth of 0.0 Å for O, 0.2 Å for Sr and 1.9 Å for Ti", "note": "The lattice lengths are the unstrained crystal's, and the bare levels the strained film's.", "hse06_gap_eV": 3.53, "r2scan_rvv10_gap_without_spin_orbit_coupling_eV": 2.43, "spin_orbit_coupling_included": true, "bare_ionisation_energy_eV": 4.9, "bare_electron_affinity_eV": 1.37}, "fit": "2 cells of Sr₂TiO₄(001) on 1 of PtP₂(100), with [110] along [010], in 32.6 Å² and 90 atoms; the film is strained by +4.1% and +4.1% in the plane and −2.3% along its normal", "values": {"valence_offset_eV": -2.98, "conduction_offset_eV": -1.2, "work_of_separation_J_per_m2": 1.2, "shortest_distance_across_A": 1.63, "interface_dipole_eV": -4.22, "alignment": "staggered (type II), with the lower conduction edge in Sr₂TiO₄ and the higher valence edge in PtP₂"}, "standard_errors": {}, "definitions": {"valence_offset_eV": "The film's valence edge less the substrate's.", "conduction_offset_eV": "The film's conduction edge less the substrate's.", "work_of_separation_J_per_m2": "The energy to part the interface into two relaxed slabs, with the film still strained.", "shortest_distance_across_A": "The shortest distance between an atom of the substrate and one of the film.", "interface_dipole_eV": "How far joining raises the film's levels against the substrate's, from where a common vacuum level puts them."}, "search": ["the learned potential PET-MAD, with D3's dispersion, relaxed 32 placings, and has a work of separation of 1.56 J/m² for this one", "PtP₂ ends, before relaxing and in one cell of its face, in P₂, Pt₂ at 0.6 Å, P₂ at 1.3 Å, P₂ at 2.9 Å", "Sr₂TiO₄ ends, before relaxing and in one cell of its face, in SrO, TiO₂ at 2.0 Å"], "other_endings": [], "bonding": "shortest distance across 1.63 Å (O–P, the film's atom first); contacts within 1.17 times their covalent radii and 0.7 Å of both atoms' shortest: O–P 3.1 per nm² at 1.63 Å, Sr–P 6.1 per nm² at 2.95–3.48 Å, Sr–Pt 6.1 per nm² at 3.18–3.37 Å", "structure": {"cell_A": [[5.713, 0.0, 0.0], [0.0, 5.713, 0.0], [0.0, 0.0, 53.76]], "symbols": "P P Pt Pt P P P P Pt Pt P P P P Pt Pt P P P P Pt Pt P P P P Pt Pt P P P P Pt Pt P P P P Pt Pt P P P P Pt Pt P P O Sr Ti O O Sr O O Sr Ti O O Sr O O Sr Ti O O Sr O O Sr Ti O O Sr O O Sr Ti O O Sr O O Sr Ti O O Sr O", "substrate_atoms": 48, "positions_from_the_learned_potential_A": [[3.55, 3.59, 7.14], [5.02, 0.73, 7.14], [5.67, 2.86, 7.82], [2.9, 0.0, 7.82], [2.22, 2.24, 8.24], [0.63, 5.1, 8.24], [3.49, 5.07, 9.97], [5.08, 2.22, 9.96], [0.0, 5.71, 10.58], [2.85, 2.85, 10.58], [2.22, 0.64, 11.18], [0.64, 3.49, 11.18], [3.48, 3.48, 12.79], [5.08, 0.63, 12.79], [0.0, 2.86, 13.42], [2.86, 0.0, 13.42], [2.23, 2.23, 14.05], [0.63, 5.08, 14.05], [3.48, 5.08, 15.65], [5.08, 2.23, 15.65], [0.0, 0.0, 16.27], [2.86, 2.86, 16.27], [2.23, 0.63, 16.9], [0.63, 3.48, 16.9], [3.48, 3.48, 18.5], [5.08, 0.63, 18.5], [0.0, 2.86, 19.13], [2.86, 0.0, 19.13], [2.23, 2.23, 19.76], [0.63, 5.08, 19.76], [3.48, 5.08, 21.36], [5.08, 2.23, 21.36], [0.0, 0.0, 21.99], [2.86, 2.86, 21.99], [2.23, 0.63, 22.61], [0.63, 3.48, 22.61], [3.48, 3.49, 24.22], [5.08, 0.63, 24.22], [5.7, 2.85, 24.81], [2.85, 0.01, 24.85], [2.21, 2.22, 25.42], [0.63, 5.07, 25.43], [3.51, 5.13, 27.21], [5.07, 2.26, 27.12], [0.05, 0.05, 27.61], [2.84, 2.9, 27.57], [2.15, 0.81, 28.34], [0.68, 3.59, 28.19], [4.75, 3.83, 46.62], [5.03, 1.11, 46.43], [4.99, 3.93, 44.74], [3.42, 2.43, 44.72], [0.6, 2.5, 44.73], [4.96, 1.07, 42.95], [4.79, 3.85, 42.78], [4.89, 1.04, 40.52], [4.89, 3.9, 40.33], [4.89, 1.04, 38.58], [0.6, 2.47, 38.58], [3.46, 2.47, 38.58], [4.89, 3.9, 36.82], [4.89, 1.04, 36.63], [5.02, 3.73, 34.35], [4.92, 1.15, 34.17], [4.91, 4.03, 32.38], [3.39, 2.36, 32.47], [0.68, 2.39, 32.25], [4.89, 1.27, 30.43], [4.63, 3.77, 30.65], [1.89, 0.97, 46.62], [2.18, 3.97, 46.43], [2.14, 1.07, 44.74], [0.57, 5.29, 44.72], [3.45, 5.36, 44.73], [2.11, 3.93, 42.95], [1.93, 1.0, 42.78], [2.03, 3.89, 40.52], [2.03, 1.04, 40.33], [2.03, 3.9, 38.58], [3.46, 5.32, 38.58], [0.6, 5.32, 38.58], [2.03, 1.04, 36.82], [2.03, 3.89, 36.63], [1.88, 1.05, 34.39], [1.99, 3.89, 34.2], [2.04, 1.08, 32.59], [0.62, 5.33, 32.31], [3.44, 5.32, 32.56], [2.17, 3.96, 30.67], [2.4, 0.71, 29.95]], "relaxed_positions_A": [[3.55, 3.59, 7.14], [5.02, 0.73, 7.14], [5.67, 2.86, 7.82], [2.9, 0.0, 7.82], [2.22, 2.24, 8.24], [0.63, 5.1, 8.24], [3.49, 5.07, 9.97], [5.08, 2.22, 9.96], [0.0, 5.71, 10.58], [2.85, 2.85, 10.58], [2.22, 0.64, 11.18], [0.64, 3.49, 11.18], [3.48, 3.48, 12.79], [5.08, 0.63, 12.79], [0.0, 2.86, 13.42], [2.86, 0.0, 13.42], [2.23, 2.23, 14.05], [0.63, 5.08, 14.05], [3.48, 5.08, 15.65], [5.08, 2.23, 15.65], [0.0, 0.0, 16.27], [2.86, 2.86, 16.27], [2.23, 0.63, 16.9], [0.63, 3.48, 16.9], [3.48, 3.48, 18.5], [5.08, 0.63, 18.5], [0.0, 2.86, 19.13], [2.86, 0.0, 19.13], [2.23, 2.23, 19.76], [0.63, 5.08, 19.76], [3.48, 5.08, 21.36], [5.08, 2.23, 21.36], [0.0, 0.0, 21.99], [2.86, 2.86, 21.99], [2.23, 0.63, 22.61], [0.63, 3.48, 22.61], [3.48, 3.5, 24.22], [5.09, 0.63, 24.22], [5.7, 2.86, 24.82], [2.86, 0.01, 24.86], [2.2, 2.23, 25.43], [0.64, 5.08, 25.44], [3.54, 5.16, 27.2], [5.09, 2.29, 27.16], [0.06, 0.09, 27.65], [2.86, 2.94, 27.59], [2.18, 0.84, 28.32], [0.73, 3.65, 28.2], [4.77, 3.85, 46.67], [5.06, 1.13, 46.49], [5.02, 3.94, 44.79], [3.45, 2.45, 44.77], [0.62, 2.52, 44.78], [4.99, 1.09, 43.0], [4.81, 3.87, 42.83], [4.91, 1.06, 40.57], [4.91, 3.91, 40.39], [4.91, 1.06, 38.63], [0.63, 2.48, 38.63], [3.48, 2.48, 38.63], [4.91, 3.91, 36.87], [4.91, 1.05, 36.68], [5.04, 3.76, 34.42], [4.95, 1.17, 34.22], [4.94, 4.04, 32.44], [3.41, 2.39, 32.54], [0.71, 2.42, 32.32], [4.92, 1.27, 30.48], [4.67, 3.79, 30.71], [1.91, 0.99, 46.67], [2.2, 3.99, 46.49], [2.16, 1.09, 44.79], [0.59, 5.31, 44.77], [3.48, 5.38, 44.78], [2.13, 3.95, 43.0], [1.95, 1.02, 42.83], [2.05, 3.91, 40.57], [2.05, 1.06, 40.39], [2.05, 3.91, 38.63], [3.48, 5.34, 38.63], [0.62, 5.34, 38.63], [2.05, 1.06, 36.87], [2.05, 3.91, 36.68], [1.9, 1.08, 34.47], [2.0, 3.91, 34.25], [2.07, 1.1, 32.66], [0.66, 5.36, 32.37], [3.47, 5.36, 32.6], [2.21, 3.99, 30.73], [2.45, 0.72, 29.92]], "largest_force_eV_per_A": 0.023}, "notes_on_the_results": {"warnings": ["Alone, the slab of PtP₂ has states deep in its gap, as a face that isn't fully reconstructed does. Its bare levels, the dipole and the work may therefore be far from a real surface's, and so may the line-up where the crystals hardly bond.", "The slab of Sr₂TiO₄ carries a field, by which its levels are put 0.31 eV lower at the interface than in its middle. The values are less sure for that.", "In the slab of Sr₂TiO₄, the elements' potentials have shifted from the bulk's by amounts that differ by 0.27 eV, and their mean places its edges.", "The crystals have begun to react or mix, and the values include that. These atoms have lost at least half of their shortest bonds to their own crystal, and are bonded to the other: 1 O of Sr₂TiO₄ (from Ti to P)."]}, "run_times": ["structure search with the learned potential PET-MAD and D3 (90 atoms): 232 s on 16 vCPUs (AMD EPYC).", "r²SCAN+rVV10 potentials and edges of a bulk crystal in our DFT code, 2 runs (7 to 12 atoms): 4 s each on 16 vCPUs (AMD EPYC).", "HSE06 band edges of a bulk crystal in our DFT code, 2 runs (7 to 12 atoms): 5 to 7 s each on 16 vCPUs (AMD EPYC).", "r²SCAN+rVV10 relaxation of a slab in our DFT code, 3 runs (42 to 90 atoms): 39 to 471 s each on 16 vCPUs (Intel Xeon).", "r²SCAN+rVV10 single point of a slab in our DFT code, 3 runs (42 to 90 atoms): 31 to 168 s each on 16 vCPUs (Intel Xeon)."]}